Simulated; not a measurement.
{"material": "Fm-3m Ir₂P(110) on Pnma Tl₂BeF₄(001)", "family": "metals on semiconductors and insulators", "design": {"substrate": "Tl2BeF4", "film": "Ir2P", "fit": 1}, "method": "One abrupt interface between two stoichiometric slabs in vacuum, at 0 K, with the film strained to the substrate. Indices are on the axes of each space group's standard setting. Each crystal was relaxed beforehand in r²SCAN+rVV10 in VASP. The learned potential PET-MAD ranked its faces and endings, and with D3 chose the arrangement, and but for magnetic metals and some other magnets set the film's thinning and inner displacements and each slab's far face, which DFT holds as they are. r²SCAN+rVV10 in our DFT code (PAW, 480 eV, dipole correction) relaxed up to 6 Å on each side of the interface, and the same atoms of each slab alone, for up to three pairs of endings. The values are those of the pair with the highest work of separation less the cost of its two cuts, which is the potential's less what the bare slabs gain in DFT. Band edges are those of the unstrained bulk crystals in HSE06, plus any spin–orbit shift from r²SCAN in VASP, lined up by the atoms' potentials in each slab's middle, and followed to the interface along any field there.", "check_against_measurements": {"summary": "The barriers were compared with published measurements on 249 pairs, whatever face was measured and with a pair's two barriers related by its measured gap, and were 0.45 eV off for electrons and 0.53 for holes (root mean square), with the largest misses on wide gaps. Their differences between two substrates under one metal beat predicting none, though for electrons only narrowly without the gaps of over 5 eV, but those between two metals on one substrate didn't: they were 0.44 eV off against 0.38, though 70% of those measured at 0.2 eV or more had the right sign. The works were compared with those of 62 pairs, mostly from liquid drops on ceramics or glass and then raised by 28% (the median by which the solid metals' calculated surface energies exceed their liquids' measured surface tensions), and were 0.76 J/m² too high on average, most of all on nitrides, SiC and diamond, and their differences were worse than predicting none (1.04 against 0.54 J/m²). The dipole is unchecked. Where two metals' barriers were calculated to differ by 0.65 eV or more, the measured difference was typically a third of that, so a ranking of metals is the calculation's, and may not hold in real contacts. The 25 electron barriers that were calculated at 0.6 eV or less, with 1.5 eV or more for holes, were 0.5 eV too low on average. About a fifth of the library was added after this comparison: most of its magnets, ordered alloys and semimetals, every crystal of over 24 atoms, and those with Pr, Nd or a noble gas. Eleven electron barriers with those metals, seven of them Cr's, were then 0.77 eV off, or 0.43 without Cr on BN, which was 2.2 eV too low. Three more were stopped unfinished.", "properties": {"electron barrier": {"bar": "missed, with an error in a change of substrate of 0.63 eV, against a bar of 0.40 and 1.31 for predicting no change", "least_change_taken_as_resolved": "0.65 eV"}, "hole barrier": {"bar": "missed, with an error in a change of substrate of 0.80 eV, against a bar of 0.40 and 1.71 for predicting no change", "least_change_taken_as_resolved": "0.8 eV"}}, "failed": {"a barrier's change between two metals on one substrate": "an error of 0.44 eV, against a bar of 0.40 and 0.38 for predicting no change", "work of separation": "an error in a change of 1.04 J/m², against a bar of 0.45 and 0.54 for predicting no change"}}, "known_limit": "Against measurements of liquid metals on crystals with a gap, this method's works of separation did worse than predicting no change. They are those of ideal, clean faces, and can be many times the measured ones, above all on diamond, SiC and nitrides.", "warnings": ["Only those faces of Tl₂BeF₄ that have small cells were tried, so it may have one of lower energy.", "Nothing tests how far the two crystals would react in time, or whether this interface could be grown. Other faces, endings or oxygen contents can give very different values."], "substrate": {"formula": "Tl2BeF4", "space_group": "Pnma", "lattice_lengths_A": [7.598, 5.732, 10.187], "face": "(001)", "cells_in_the_ending": 1, "outer_planes_before_relaxing": "Tl, F₂ at 0.4 Å, TlBeF₂ at 1.1 Å, TlBeF₂ at 2.8 Å", "on_the_relaxed_bare_face": "each element's outermost atom lies at a depth of 0.0 Å for Tl, 0.6 Å for F and 1.3 Å for Be", "hse06_gap_eV": 5.07, "r2scan_rvv10_gap_without_spin_orbit_coupling_eV": 4.61, "spin_orbit_coupling_included": true, "bare_ionisation_energy_eV": 7.03, "bare_electron_affinity_eV": 1.96}, "film": {"formula": "Ir2P", "space_group": "Fm-3m", "lattice_lengths_A": [5.531, 5.531, 5.531], "face": "(110)", "cells_in_the_ending": 1, "outer_planes_before_relaxing": "Ir₂P, Ir₂P at 2.0 Å", "on_the_relaxed_bare_face": "each element's outermost atom lies at a depth of 0.0 Å for Ir and 0.0 Å for P", "note": "The lattice lengths are the unstrained crystal's, and the bare levels the strained film's.", "bare_work_function_eV": 5.16}, "fit": "2 cells of Ir₂P(110) on 1 of Tl₂BeF₄(001), with [001] along [010], in 43.5 Å² and 92 atoms; the film is strained by +3.6% and −2.9% in the plane and +0.7% along its normal", "values": {"electron_barrier_eV": 2.18, "hole_barrier_eV": 2.89, "work_of_separation_J_per_m2": 0.77, "shortest_distance_across_A": 2.29, "interface_dipole_eV": 1.02}, "standard_errors": {}, "definitions": {"electron_barrier_eV": "The substrate's conduction edge less the Fermi level.", "hole_barrier_eV": "The Fermi level less the substrate's valence edge.", "work_of_separation_J_per_m2": "The energy to part the interface into two relaxed slabs, with the film still strained.", "shortest_distance_across_A": "The shortest distance between an atom of the substrate and one of the film.", "interface_dipole_eV": "How far joining raises the film's levels against the substrate's, from where a common vacuum level puts them."}, "search": ["the learned potential PET-MAD, with D3's dispersion, relaxed 32 placings, and has a work of separation of 0.69 J/m² for this one", "Tl₂BeF₄ ends, before relaxing and in one cell of its face, in Tl, F₂ at 0.4 Å, TlBeF₂ at 1.1 Å, TlBeF₂ at 2.8 Å", "Ir₂P ends, before relaxing and in one cell of its face, in Ir₂P, Ir₂P at 2.0 Å"], "other_endings": [], "bonding": "shortest distance across 2.29 Å (Ir–F, the film's atom first); contacts within 1.17 times their covalent radii and 0.7 Å of both atoms' shortest: Ir–F 4.6 per nm² at 2.29 Å, Ir–Tl 4.6 per nm² at 2.83 Å", "structure": {"cell_A": [[5.732, 0.0, 0.0], [0.0, 7.598, 0.0], [0.0, 0.0, 44.8]], "symbols": "Tl F F Tl F Be F F Be F Tl F F Tl Tl F F Tl F Be F F Be F Tl F F Tl Tl F F Tl F Be F F Be F Tl F F Tl Tl F F Tl F Be F F Be F Tl F F Tl Ir Ir P Ir Ir P Ir Ir P Ir Ir P Ir Ir P Ir Ir P Ir Ir P Ir Ir P Ir Ir P Ir Ir P Ir Ir P Ir Ir P", "substrate_atoms": 56, "positions_from_the_learned_potential_A": [[1.44, 7.38, 6.77], [5.6, 5.42, 7.41], [3.01, 5.4, 7.41], [4.3, 2.76, 7.85], [4.29, 7.51, 7.98], [4.3, 5.96, 8.05], [1.43, 2.25, 7.99], [4.3, 5.41, 9.53], [1.43, 1.79, 9.47], [1.43, 0.24, 9.53], [1.43, 5.03, 9.74], [0.16, 2.38, 10.16], [2.7, 2.38, 10.17], [4.3, 0.17, 10.75], [4.3, 3.9, 12.01], [0.16, 6.2, 12.44], [2.7, 6.2, 12.44], [1.43, 1.25, 13.02], [1.43, 4.07, 13.03], [1.43, 5.61, 13.12], [4.3, 1.48, 13.29], [1.43, 6.11, 14.6], [4.3, 1.98, 14.78], [4.3, 3.53, 14.87], [4.3, 6.34, 14.87], [5.57, 1.4, 15.45], [3.03, 1.4, 15.45], [1.43, 3.7, 15.89], [1.43, 7.5, 17.1], [5.57, 5.2, 17.54], [3.03, 5.2, 17.54], [4.3, 2.54, 18.12], [4.3, 7.33, 18.12], [4.3, 5.78, 18.21], [1.43, 2.32, 18.39], [4.3, 5.28, 19.7], [1.43, 1.81, 19.87], [1.43, 0.27, 19.96], [1.43, 5.05, 19.97], [0.16, 2.4, 20.55], [2.7, 2.4, 20.55], [4.3, 0.09, 21.02], [4.29, 3.87, 22.25], [0.18, 6.02, 22.54], [2.7, 6.03, 22.56], [1.45, 1.31, 23.4], [1.45, 4.1, 23.67], [1.44, 5.62, 23.36], [4.32, 1.5, 23.73], [1.42, 6.41, 24.69], [4.32, 2.16, 25.14], [4.32, 3.68, 25.06], [4.31, 6.43, 25.15], [5.61, 1.64, 25.86], [3.05, 1.63, 25.87], [1.46, 4.23, 26.38], [2.91, 0.17, 38.03], [0.02, 3.97, 38.03], [1.46, 5.88, 37.99], [0.03, 5.87, 36.07], [2.88, 5.87, 36.07], [4.33, 3.97, 36.15], [2.91, 3.97, 34.12], [0.02, 0.17, 34.12], [1.46, 5.87, 34.08], [0.04, 5.86, 32.1], [2.89, 5.86, 32.1], [4.33, 3.97, 32.18], [2.89, 3.93, 30.16], [0.03, 3.93, 30.17], [1.46, 5.86, 30.08], [5.72, 5.89, 28.21], [2.93, 5.89, 28.21], [4.32, 3.98, 28.29], [2.91, 3.97, 38.03], [0.02, 0.17, 38.03], [1.46, 2.08, 37.99], [0.03, 2.07, 36.07], [2.88, 2.07, 36.07], [4.33, 0.17, 36.15], [2.91, 0.17, 34.12], [0.02, 3.97, 34.12], [1.46, 2.07, 34.08], [0.04, 2.07, 32.13], [2.89, 2.07, 32.13], [4.33, 0.18, 32.18], [2.89, 0.19, 30.18], [0.04, 0.19, 30.18], [1.46, 2.07, 30.06], [0.04, 2.1, 28.13], [2.88, 2.1, 28.13], [4.32, 0.2, 28.33]], "relaxed_positions_A": [[1.44, 7.38, 6.77], [5.6, 5.42, 7.41], [3.01, 5.4, 7.41], [4.3, 2.76, 7.85], [4.29, 7.51, 7.98], [4.3, 5.96, 8.05], [1.43, 2.25, 7.99], [4.3, 5.41, 9.53], [1.43, 1.79, 9.47], [1.43, 0.24, 9.53], [1.43, 5.03, 9.74], [0.16, 2.38, 10.16], [2.7, 2.38, 10.17], [4.3, 0.17, 10.75], [4.3, 3.9, 12.01], [0.16, 6.2, 12.44], [2.7, 6.2, 12.44], [1.43, 1.25, 13.02], [1.43, 4.07, 13.03], [1.43, 5.61, 13.12], [4.3, 1.48, 13.29], [1.43, 6.11, 14.6], [4.3, 1.98, 14.78], [4.3, 3.53, 14.87], [4.3, 6.34, 14.87], [5.57, 1.4, 15.45], [3.03, 1.4, 15.45], [1.43, 3.7, 15.89], [1.43, 7.5, 17.1], [5.57, 5.2, 17.54], [3.03, 5.2, 17.54], [4.3, 2.54, 18.12], [4.3, 7.33, 18.12], [4.3, 5.78, 18.21], [1.43, 2.32, 18.39], [4.3, 5.28, 19.7], [1.43, 1.81, 19.87], [1.43, 0.27, 19.96], [1.43, 5.05, 19.97], [0.16, 2.4, 20.55], [2.7, 2.4, 20.55], [4.3, 0.12, 20.98], [4.3, 3.91, 22.18], [0.17, 6.1, 22.51], [2.7, 6.11, 22.51], [1.45, 1.4, 23.41], [1.44, 4.18, 23.61], [1.44, 5.7, 23.29], [4.32, 1.58, 23.74], [1.43, 6.49, 24.64], [4.32, 2.3, 25.11], [4.31, 3.82, 24.98], [4.31, 6.55, 25.03], [5.63, 1.83, 25.84], [3.01, 1.82, 25.85], [1.45, 4.38, 26.24], [2.91, 0.08, 38.04], [0.01, 3.88, 38.04], [1.46, 5.78, 38.0], [0.03, 5.77, 36.08], [2.88, 5.77, 36.08], [4.32, 3.88, 36.16], [2.9, 3.87, 34.13], [0.02, 0.08, 34.13], [1.46, 5.78, 34.09], [0.03, 5.77, 32.12], [2.89, 5.77, 32.12], [4.33, 3.87, 32.16], [2.88, 3.84, 30.17], [0.03, 3.84, 30.17], [1.46, 5.77, 30.12], [5.71, 5.78, 28.2], [2.93, 5.78, 28.2], [4.32, 3.85, 28.32], [2.91, 3.88, 38.04], [0.01, 0.08, 38.04], [1.46, 1.98, 38.0], [0.03, 1.98, 36.08], [2.88, 1.98, 36.08], [4.32, 0.08, 36.16], [2.9, 0.08, 34.13], [0.02, 3.87, 34.13], [1.46, 1.98, 34.09], [0.03, 1.97, 32.14], [2.89, 1.97, 32.14], [4.33, 0.08, 32.17], [2.88, 0.09, 30.17], [0.04, 0.09, 30.17], [1.46, 1.98, 30.08], [0.06, 1.96, 28.13], [2.85, 1.96, 28.13], [4.32, 0.08, 28.31]], "largest_force_eV_per_A": 0.056}, "run_times": ["structure search with the learned potential PET-MAD and D3 (92 atoms): 185 s on 16 vCPUs (Intel Xeon).", "r²SCAN+rVV10 potentials and edges of a bulk crystal in our DFT code (28 atoms): 10 s on 16 vCPUs (AMD EPYC).", "HSE06 band edges of a bulk crystal in our DFT code (28 atoms): 10 s on 60 vCPUs (AMD EPYC).", "r²SCAN+rVV10 relaxation of a slab in our DFT code, 3 runs (36 to 92 atoms): 49 to 360 s each on 16 vCPUs (Intel Xeon).", "r²SCAN+rVV10 single point of a slab in our DFT code, 3 runs (36 to 92 atoms): 35 to 117 s each on 16 vCPUs (AMD EPYC, Intel Xeon)."]}